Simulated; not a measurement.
{"formula": "Ba2BeAs2", "space_group": "Ibam", "property": "Bader charges", "method": {"name": "r²SCAN+rVV10, with Bader's analysis of the density", "program": "our DFT code", "known_error": "In our tests on over 100 crystals, our DFT code's and VASP's mean charges of an element differed by 0.01 e in the median, and by about 0.3 e at most, in perchlorates, where our DFT code's match a calculation with all the electrons."}, "notes": ["A Bader charge is not an oxidation state: in a salt it's usually smaller, and in an alloy it also counts how the atoms share the space.", "Our own script averages the atoms' charges, and gives any maximum of the density on a bond between two like atoms of a non-metal or metalloid to those atoms."], "caution": "The crystal's structure or ground state is in some doubt; see the notes after the results.", "values": {"mean_charges_e": {"Ba": 1.29, "Be": 1.47, "As": -2.03}, "mean_basin_volumes_Å3": {"Ba": 29.1, "Be": 3.4, "As": 40.1}}, "structure": {"cell": {"a": 6.778, "b": 13.286, "c": 6.303}, "sites": [["Ba", "8j", 0.1963, 0.3613, 0], ["Be", "4a", 0, 0, 0.25], ["As", "8j", 0.1855, 0.1002, 0]], "relaxed_in": "r²SCAN+rVV10", "starting_structure": "a guess, made by putting other elements into another crystal's structure, and relaxing or resizing it with learned potentials"}, "ground_state": {"method": "r²SCAN+rVV10", "program": "our DFT code", "energy_above_hull_meV_per_atom": 0, "magnetic_order": "none"}, "notes_on_the_results": {"notes": ["The remaining notes are on the crystal's structure and ground state.", "At its size, the gap in r²SCAN+rVV10 is typically 20 to 40% too narrow, by our tests, and can be under half the real one."]}, "run_times": {"this_property": ["Our DFT code, r²SCAN+rVV10 single point with Bader charges (10 atoms, 128 k-points): 57 s on 4 vCPUs (Intel Xeon)."]}}